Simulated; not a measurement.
{"material": "Pnma TiB(001) on Pbam PbZrO₃(001)", "family": "metals on semiconductors and insulators", "design": {"substrate": "PbZrO3", "film": "TiB", "fit": 1}, "method": "One abrupt interface between two stoichiometric slabs in vacuum, at 0 K, with the film strained to the substrate. Indices are on the axes of each space group's standard setting. Each crystal was relaxed beforehand in r²SCAN+rVV10 in VASP. The learned potential PET-MAD ranked its faces and endings, and with D3 chose the arrangement, and but for magnetic metals and some other magnets set the film's thinning and inner displacements and each slab's far face, which DFT holds as they are. r²SCAN+rVV10 in our DFT code (PAW, 480 eV, dipole correction) relaxed up to 6 Å on each side of the interface, and the same atoms of each slab alone, for up to three pairs of endings. The values are those of the pair with the highest work of separation less the cost of its two cuts, which is the potential's less what the bare slabs gain in DFT. Band edges are those of the unstrained bulk crystals in HSE06, plus any spin–orbit shift from r²SCAN in VASP, lined up by the atoms' potentials in each slab's middle, and followed to the interface along any field there.", "check_against_measurements": {"summary": "The barriers were compared with published measurements on 249 pairs, whatever face was measured and with a pair's two barriers related by its measured gap, and were 0.45 eV off for electrons and 0.53 for holes (root mean square), with the largest misses on wide gaps. Their differences between two substrates under one metal beat predicting none, though for electrons only narrowly without the gaps of over 5 eV, but those between two metals on one substrate didn't: they were 0.44 eV off against 0.38, though 70% of those measured at 0.2 eV or more had the right sign. The works were compared with those of 62 pairs, mostly from liquid drops on ceramics or glass and then raised by 28% (the median by which the solid metals' calculated surface energies exceed their liquids' measured surface tensions), and were 0.76 J/m² too high on average, most of all on nitrides, SiC and diamond, and their differences were worse than predicting none (1.04 against 0.54 J/m²). The dipole is unchecked. Where two metals' barriers were calculated to differ by 0.65 eV or more, the measured difference was typically a third of that, so a ranking of metals is the calculation's, and may not hold in real contacts. The 25 electron barriers that were calculated at 0.6 eV or less, with 1.5 eV or more for holes, were 0.5 eV too low on average. About a fifth of the library was added after this comparison: most of its magnets, ordered alloys and semimetals, every crystal of over 24 atoms, and those with Pr, Nd or a noble gas. Eleven electron barriers with those metals, seven of them Cr's, were then 0.77 eV off, or 0.43 without Cr on BN, which was 2.2 eV too low. Three more were stopped unfinished.", "properties": {"electron barrier": {"bar": "missed, with an error in a change of substrate of 0.63 eV, against a bar of 0.40 and 1.31 for predicting no change", "least_change_taken_as_resolved": "0.65 eV"}, "hole barrier": {"bar": "missed, with an error in a change of substrate of 0.80 eV, against a bar of 0.40 and 1.71 for predicting no change", "least_change_taken_as_resolved": "0.8 eV"}}, "failed": {"a barrier's change between two metals on one substrate": "an error of 0.44 eV, against a bar of 0.40 and 0.38 for predicting no change", "work of separation": "an error in a change of 1.04 J/m², against a bar of 0.45 and 0.54 for predicting no change"}}, "known_limit": "Against measurements of liquid metals on crystals with a gap, this method's works of separation did worse than predicting no change. They are those of ideal, clean faces, and can be many times the measured ones, above all on diamond, SiC and nitrides.", "warnings": ["Only those faces of PbZrO₃ that have small cells were tried, so it may have one of lower energy.", "Nothing tests how far the two crystals would react in time, or whether this interface could be grown. Other faces, endings or oxygen contents can give very different values."], "substrate": {"formula": "PbZrO3", "space_group": "Pbam", "lattice_lengths_A": [5.88, 11.804, 8.193], "face": "(001)", "cells_in_the_ending": 1, "outer_planes_before_relaxing": "O₄, Zr₄O₄ at 0.5 Å, Pb₄O₄ at 2.4 Å", "on_the_relaxed_bare_face": "each element's outermost atom lies at a depth of 0.0 Å for O, 0.4 Å for Zr and 2.2 Å for Pb", "hse06_gap_eV": 3.53, "r2scan_rvv10_gap_without_spin_orbit_coupling_eV": 3.12, "spin_orbit_coupling_included": true, "bare_ionisation_energy_eV": 5.81, "bare_electron_affinity_eV": 2.28}, "film": {"formula": "TiB", "space_group": "Pnma", "lattice_lengths_A": [6.101, 3.047, 4.554], "face": "(001)", "cells_in_the_ending": 1, "outer_planes_before_relaxing": "B, TiB at 1.0 Å, TiB at 2.2 Å", "on_the_relaxed_bare_face": "each element's outermost atom lies at a depth of 0.0 Å for B and 0.7 Å for Ti", "note": "The lattice lengths are the unstrained crystal's, and the bare levels the strained film's.", "bare_work_function_eV": 3.85}, "fit": "4 cells of TiB(001) on 1 of PbZrO₃(001), with [010] along [100], in 69.4 Å² and 216 atoms; the film is strained by −3.2% and −3.5% in the plane and +1.6% along its normal", "values": {"electron_barrier_eV": 0.29, "hole_barrier_eV": 3.24, "work_of_separation_J_per_m2": 3.38, "shortest_distance_across_A": 1.51, "interface_dipole_eV": 1.28}, "standard_errors": {"work_of_separation_J_per_m2": 0.01, "electron_barrier_eV": 0.09, "hole_barrier_eV": 0.09, "interface_dipole_eV": 0.11}, "definitions": {"electron_barrier_eV": "The substrate's conduction edge less the Fermi level.", "hole_barrier_eV": "The Fermi level less the substrate's valence edge.", "work_of_separation_J_per_m2": "The energy to part the interface into two relaxed slabs, with the film still strained.", "shortest_distance_across_A": "The shortest distance between an atom of the substrate and one of the film.", "interface_dipole_eV": "How far joining raises the film's levels against the substrate's, from where a common vacuum level puts them.", "standard_errors": "Rough allowances for tied endings, a field in a slab, charge in r²SCAN's bands or a semimetal's gap on the k-mesh. They aren't statistical, and leave out the method's own error."}, "search": ["the learned potential PET-MAD, with D3's dispersion, relaxed 72 placings of 9 pairs of endings, and has a work of separation of 3.64 J/m² for this one", "PbZrO₃ ends, before relaxing and in one cell of its face, in O₄, Zr₄O₄ at 0.5 Å, Pb₄O₄ at 2.4 Å", "TiB ends, before relaxing and in one cell of its face, in B, TiB at 1.0 Å, TiB at 2.2 Å"], "other_endings": ["in the same DFT with PbZrO₃ ending in Zr₄O₄, O₄ at 0.5 Å, Pb₄O₄ at 2.3 Å, which ranks 0.03 J/m² behind: electron barrier 0.12 eV, hole barrier 3.41 eV, dipole +1.50 eV and work of separation 3.36 J/m², with a bare ionisation energy of 5.77 eV for PbZrO₃ and B–O nearest across (its joined cell's furthest atom, of Zr, moved 0.33 Å)", "in the same DFT with TiB ending in TiB, TiB at 1.1 Å, TiB at 2.3 Å, which ranks 0.56 J/m² behind: electron barrier 0.52 eV, hole barrier 3.01 eV, dipole +0.80 eV and work of separation 2.59 J/m², with a bare work function of 3.61 eV for TiB and Ti–O nearest across (its joined cell's furthest atom, of O, moved 0.25 Å)", "another pair of endings ties with the first, in this ranking or in the potential's alone, so its values could have come first"], "bonding": "shortest distance across 1.51 Å (B–O, the film's atom first); contacts within 1.17 times their covalent radii and 0.7 Å of both atoms' shortest: B–O 5.8 per nm² at 1.51–1.52 Å, Ti–O 5.8 per nm² at 1.99–2.02 Å, B–Zr 5.8 per nm² at 2.48–2.70 Å", "structure": {"cell_A": [[5.88, 0.0, 0.0], [0.0, 11.804, 0.0], [0.0, 0.0, 51.2]], "symbols": "Pb Pb Pb Pb O O O O O O O O Zr Zr Zr Zr O O O O Pb Pb Pb Pb O O O O O O O O Zr Zr Zr Zr O O O O Pb Pb Pb Pb O O O O O O O O Zr Zr Zr Zr O O O O Pb Pb Pb Pb O O O O O O O O Zr Zr Zr Zr O O O O Pb Pb Pb Pb O O O O O O O O Zr Zr Zr Zr O O O O Pb Pb Pb Pb O O O O O O O O Zr Zr Zr Zr O O O O Ti Ti B B Ti Ti B B Ti Ti B B Ti Ti B B Ti Ti B B Ti Ti B B Ti Ti B B Ti Ti B B Ti Ti B B Ti Ti B B Ti Ti B B Ti Ti B B Ti Ti B B Ti Ti B B Ti Ti B B Ti Ti B B Ti Ti B B Ti Ti B B Ti Ti B B Ti Ti B B Ti Ti B B Ti Ti B B Ti Ti B B Ti Ti B B", "substrate_atoms": 120, "positions_from_the_learned_potential_A": [[0.82, 1.59, 6.8], [4.79, 10.03, 7.14], [3.76, 4.32, 6.8], [1.85, 7.67, 7.14], [1.24, 9.85, 7.1], [4.61, 2.26, 7.27], [4.18, 7.85, 7.1], [1.67, 3.64, 7.27], [0.28, 0.32, 8.69], [3.23, 5.58, 8.7], [0.26, 6.09, 8.94], [3.19, 11.62, 8.93], [4.49, 7.27, 9.07], [1.43, 4.41, 9.2], [4.36, 1.49, 9.2], [1.54, 10.44, 9.07], [5.47, 9.19, 9.21], [0.03, 3.01, 9.71], [2.97, 2.89, 9.71], [2.53, 8.52, 9.21], [1.24, 1.54, 11.19], [4.63, 10.25, 11.2], [4.18, 4.36, 11.19], [1.69, 7.46, 11.2], [1.18, 10.56, 11.13], [4.71, 1.02, 11.21], [4.12, 7.15, 11.13], [1.77, 4.88, 11.21], [0.18, 2.82, 12.97], [5.7, 8.99, 12.97], [2.76, 8.72, 12.97], [3.12, 3.09, 12.97], [1.42, 4.43, 13.24], [4.46, 7.37, 13.24], [1.52, 10.34, 13.24], [4.36, 1.47, 13.24], [0.0, 5.9, 13.42], [2.94, 0.0, 13.42], [0.0, 0.0, 13.63], [2.94, 5.9, 13.63], [1.19, 1.45, 15.29], [4.69, 10.35, 15.29], [4.13, 4.45, 15.29], [1.75, 7.35, 15.29], [1.32, 9.95, 15.29], [4.56, 1.86, 15.29], [4.26, 7.76, 15.29], [1.62, 4.04, 15.29], [0.0, 0.0, 16.94], [2.94, 5.9, 16.94], [0.0, 5.9, 17.15], [2.94, 0.0, 17.15], [4.46, 7.37, 17.33], [1.42, 4.43, 17.33], [4.36, 1.47, 17.33], [1.52, 10.34, 17.33], [5.7, 8.99, 17.6], [0.18, 2.82, 17.6], [3.12, 3.09, 17.6], [2.76, 8.72, 17.6], [1.23, 1.52, 19.38], [4.65, 10.28, 19.38], [4.17, 4.38, 19.38], [1.71, 7.42, 19.38], [1.18, 10.69, 19.38], [4.7, 1.11, 19.38], [4.12, 7.01, 19.38], [1.76, 4.79, 19.38], [0.18, 2.82, 21.17], [5.7, 8.99, 21.17], [2.76, 8.72, 21.17], [3.12, 3.09, 21.17], [1.42, 4.43, 21.43], [4.46, 7.37, 21.43], [1.52, 10.34, 21.43], [4.36, 1.47, 21.43], [0.0, 5.9, 21.61], [2.94, 0.0, 21.61], [0.0, 0.0, 21.82], [2.94, 5.9, 21.82], [1.19, 1.45, 23.48], [4.69, 10.35, 23.48], [4.13, 4.45, 23.48], [1.75, 7.35, 23.48], [1.32, 9.95, 23.48], [4.56, 1.86, 23.48], [4.26, 7.76, 23.48], [1.62, 4.04, 23.48], [0.0, 0.0, 25.14], [2.94, 5.9, 25.14], [0.03, 5.93, 25.45], [2.91, 0.03, 25.44], [4.46, 7.39, 25.48], [1.42, 4.41, 25.55], [4.36, 1.49, 25.48], [1.52, 10.32, 25.55], [5.71, 8.98, 25.84], [0.18, 2.82, 25.79], [3.11, 3.08, 25.84], [2.76, 8.72, 25.79], [1.29, 1.39, 27.52], [4.7, 10.34, 27.58], [4.12, 4.44, 27.58], [1.65, 7.3, 27.52], [1.18, 10.72, 27.65], [4.75, 1.07, 27.49], [4.06, 6.97, 27.5], [1.76, 4.81, 27.65], [0.02, 2.99, 29.42], [5.86, 8.92, 29.43], [2.92, 8.9, 29.42], [2.96, 3.02, 29.43], [1.47, 4.5, 29.92], [4.42, 7.35, 29.48], [1.47, 10.4, 29.92], [4.4, 1.45, 29.48], [0.0, 5.98, 29.92], [2.94, 0.08, 29.92], [5.85, 0.05, 29.97], [2.97, 5.96, 29.97], [1.47, 10.47, 44.4], [1.47, 7.59, 43.39], [5.88, 5.83, 43.25], [1.47, 11.42, 42.33], [0.0, 9.65, 42.2], [0.0, 6.73, 41.08], [1.47, 8.45, 40.89], [0.0, 8.81, 40.01], [1.47, 10.55, 39.9], [1.47, 7.58, 38.75], [0.0, 5.85, 38.62], [1.47, 11.39, 37.73], [0.0, 9.66, 37.6], [0.0, 6.71, 36.45], [1.47, 8.44, 36.32], [0.0, 8.8, 35.42], [1.47, 10.53, 35.32], [1.47, 7.62, 34.12], [0.0, 5.86, 34.07], [1.47, 11.41, 33.21], [0.0, 9.68, 32.98], [0.02, 6.58, 31.85], [1.47, 8.39, 31.72], [5.86, 8.71, 30.93], [1.47, 4.57, 44.4], [1.47, 1.69, 43.39], [5.88, 11.74, 43.25], [1.47, 5.52, 42.33], [0.0, 3.74, 42.2], [0.0, 0.83, 41.08], [1.47, 2.55, 40.89], [0.0, 2.91, 40.01], [1.47, 4.65, 39.9], [1.47, 1.68, 38.75], [0.0, 11.75, 38.62], [1.47, 5.49, 37.73], [0.0, 3.76, 37.6], [0.0, 0.81, 36.45], [1.47, 2.54, 36.32], [0.0, 2.9, 35.42], [1.47, 4.63, 35.32], [1.47, 1.72, 34.12], [5.88, 11.76, 34.07], [1.47, 5.51, 33.21], [0.0, 3.78, 32.97], [0.01, 0.68, 31.85], [1.47, 2.49, 31.72], [5.88, 2.8, 30.91], [4.41, 10.47, 44.4], [4.41, 7.59, 43.39], [2.94, 5.83, 43.25], [4.41, 11.42, 42.33], [2.94, 9.65, 42.2], [2.94, 6.73, 41.08], [4.41, 8.45, 40.89], [2.94, 8.81, 40.01], [4.41, 10.55, 39.9], [4.41, 7.58, 38.75], [2.94, 5.85, 38.62], [4.41, 11.39, 37.73], [2.94, 9.66, 37.6], [2.94, 6.71, 36.45], [4.41, 8.44, 36.32], [2.94, 8.8, 35.42], [4.41, 10.53, 35.32], [4.41, 7.62, 34.12], [2.94, 5.86, 34.07], [4.41, 11.42, 33.22], [2.94, 9.69, 32.97], [2.93, 6.58, 31.85], [4.41, 8.38, 31.74], [2.95, 8.7, 30.91], [4.41, 4.57, 44.4], [4.41, 1.69, 43.39], [2.94, 11.74, 43.25], [4.41, 5.52, 42.33], [2.94, 3.74, 42.2], [2.94, 0.83, 41.08], [4.41, 2.55, 40.89], [2.94, 2.91, 40.01], [4.41, 4.65, 39.9], [4.41, 1.68, 38.75], [2.94, 11.75, 38.62], [4.41, 5.49, 37.73], [2.94, 3.76, 37.6], [2.94, 0.81, 36.45], [4.41, 2.54, 36.32], [2.94, 2.9, 35.42], [4.41, 4.63, 35.32], [4.41, 1.72, 34.12], [2.94, 11.76, 34.07], [4.41, 5.51, 33.22], [2.94, 3.78, 32.97], [2.92, 0.68, 31.85], [4.41, 2.48, 31.74], [2.96, 2.81, 30.93]], "relaxed_positions_A": [[0.82, 1.59, 6.8], [4.79, 10.03, 7.14], [3.76, 4.32, 6.8], [1.85, 7.67, 7.14], [1.24, 9.85, 7.1], [4.61, 2.26, 7.27], [4.18, 7.85, 7.1], [1.67, 3.64, 7.27], [0.28, 0.32, 8.69], [3.23, 5.58, 8.7], [0.26, 6.09, 8.94], [3.19, 11.62, 8.93], [4.49, 7.27, 9.07], [1.43, 4.41, 9.2], [4.36, 1.49, 9.2], [1.54, 10.44, 9.07], [5.47, 9.19, 9.21], [0.03, 3.01, 9.71], [2.97, 2.89, 9.71], [2.53, 8.52, 9.21], [1.24, 1.54, 11.19], [4.63, 10.25, 11.2], [4.18, 4.36, 11.19], [1.69, 7.46, 11.2], [1.18, 10.56, 11.13], [4.71, 1.02, 11.21], [4.12, 7.15, 11.13], [1.77, 4.88, 11.21], [0.18, 2.82, 12.97], [5.7, 8.99, 12.97], [2.76, 8.72, 12.97], [3.12, 3.09, 12.97], [1.42, 4.43, 13.24], [4.46, 7.37, 13.24], [1.52, 10.34, 13.24], [4.36, 1.47, 13.24], [0.0, 5.9, 13.42], [2.94, 0.0, 13.42], [0.0, 0.0, 13.63], [2.94, 5.9, 13.63], [1.19, 1.45, 15.29], [4.69, 10.35, 15.29], [4.13, 4.45, 15.29], [1.75, 7.35, 15.29], [1.32, 9.95, 15.29], [4.56, 1.86, 15.29], [4.26, 7.76, 15.29], [1.62, 4.04, 15.29], [0.0, 0.0, 16.94], [2.94, 5.9, 16.94], [0.0, 5.9, 17.15], [2.94, 0.0, 17.15], [4.46, 7.37, 17.33], [1.42, 4.43, 17.33], [4.36, 1.47, 17.33], [1.52, 10.34, 17.33], [5.7, 8.99, 17.6], [0.18, 2.82, 17.6], [3.12, 3.09, 17.6], [2.76, 8.72, 17.6], [1.23, 1.52, 19.38], [4.65, 10.28, 19.38], [4.17, 4.38, 19.38], [1.71, 7.42, 19.38], [1.18, 10.69, 19.38], [4.7, 1.11, 19.38], [4.12, 7.01, 19.38], [1.76, 4.79, 19.38], [0.18, 2.82, 21.17], [5.7, 8.99, 21.17], [2.76, 8.72, 21.17], [3.12, 3.09, 21.17], [1.42, 4.43, 21.43], [4.46, 7.37, 21.43], [1.52, 10.34, 21.43], [4.36, 1.47, 21.43], [0.0, 5.9, 21.61], [2.94, 0.0, 21.61], [0.0, 0.0, 21.82], [2.94, 5.9, 21.82], [1.19, 1.45, 23.48], [4.69, 10.35, 23.48], [4.13, 4.45, 23.48], [1.75, 7.35, 23.48], [1.32, 9.95, 23.48], [4.56, 1.86, 23.48], [4.26, 7.76, 23.48], [1.62, 4.04, 23.48], [0.0, 0.0, 25.14], [2.94, 5.9, 25.14], [0.03, 5.93, 25.42], [2.91, 0.03, 25.42], [4.45, 7.39, 25.49], [1.42, 4.42, 25.57], [4.37, 1.49, 25.49], [1.52, 10.32, 25.57], [5.67, 9.01, 25.82], [0.21, 2.79, 25.77], [3.15, 3.11, 25.82], [2.73, 8.7, 25.77], [1.29, 1.39, 27.58], [4.71, 10.35, 27.61], [4.11, 4.45, 27.61], [1.65, 7.3, 27.58], [1.19, 10.73, 27.63], [4.76, 1.05, 27.49], [4.06, 6.95, 27.49], [1.75, 4.83, 27.63], [0.02, 2.99, 29.43], [5.86, 8.94, 29.44], [2.92, 8.9, 29.43], [2.96, 3.03, 29.44], [1.47, 4.48, 29.94], [4.43, 7.35, 29.49], [1.47, 10.38, 29.94], [4.39, 1.45, 29.49], [0.02, 6.0, 29.92], [2.92, 0.1, 29.92], [5.88, 0.09, 29.96], [2.94, 5.99, 29.96], [1.47, 10.48, 44.42], [1.47, 7.6, 43.41], [5.88, 5.85, 43.27], [1.47, 11.43, 42.35], [0.0, 9.66, 42.22], [0.0, 6.74, 41.1], [1.47, 8.46, 40.91], [-0.0, 8.82, 40.03], [1.47, 10.57, 39.92], [1.47, 7.6, 38.77], [-0.0, 5.86, 38.64], [1.47, 11.41, 37.75], [0.0, 9.67, 37.62], [0.0, 6.72, 36.45], [1.47, 8.45, 36.33], [-0.0, 8.82, 35.44], [1.47, 10.54, 35.35], [1.47, 7.64, 34.11], [0.0, 5.87, 34.08], [1.47, 11.42, 33.23], [-0.02, 9.7, 32.98], [0.02, 6.58, 31.85], [1.47, 8.39, 31.76], [5.87, 8.73, 30.94], [1.47, 4.58, 44.42], [1.47, 1.7, 43.41], [5.88, 11.75, 43.27], [1.47, 5.53, 42.35], [0.0, 3.76, 42.22], [0.0, 0.84, 41.1], [1.47, 2.56, 40.91], [-0.0, 2.92, 40.03], [1.47, 4.66, 39.92], [1.47, 1.69, 38.77], [-0.0, 11.76, 38.64], [1.47, 5.5, 37.75], [0.0, 3.77, 37.62], [0.0, 0.82, 36.45], [1.47, 2.55, 36.33], [-0.0, 2.92, 35.43], [1.47, 4.64, 35.35], [1.47, 1.74, 34.11], [5.88, 11.78, 34.08], [1.47, 5.52, 33.23], [-0.02, 3.8, 32.97], [0.01, 0.68, 31.86], [1.47, 2.49, 31.76], [5.89, 2.81, 30.92], [4.41, 10.48, 44.42], [4.41, 7.6, 43.41], [2.94, 5.85, 43.27], [4.41, 11.43, 42.35], [2.94, 9.66, 42.22], [2.94, 6.74, 41.1], [4.41, 8.46, 40.91], [2.94, 8.82, 40.03], [4.41, 10.57, 39.92], [4.41, 7.6, 38.77], [2.94, 5.86, 38.64], [4.41, 11.41, 37.75], [2.94, 9.67, 37.62], [2.94, 6.72, 36.45], [4.41, 8.45, 36.33], [2.94, 8.82, 35.43], [4.41, 10.55, 35.35], [4.41, 7.62, 34.12], [2.94, 5.87, 34.08], [4.41, 11.43, 33.25], [2.96, 9.7, 32.97], [2.93, 6.58, 31.86], [4.41, 8.36, 31.76], [2.93, 8.71, 30.92], [4.41, 4.58, 44.42], [4.41, 1.7, 43.41], [2.94, 11.75, 43.27], [4.41, 5.53, 42.35], [2.94, 3.76, 42.22], [2.94, 0.84, 41.1], [4.41, 2.56, 40.91], [2.94, 2.92, 40.03], [4.41, 4.66, 39.92], [4.41, 1.69, 38.77], [2.94, 11.76, 38.64], [4.41, 5.5, 37.75], [2.94, 3.77, 37.62], [2.94, 0.82, 36.45], [4.41, 2.55, 36.33], [2.94, 2.92, 35.44], [4.41, 4.65, 35.35], [4.41, 1.72, 34.12], [2.94, 11.78, 34.08], [4.41, 5.53, 33.25], [2.96, 3.8, 32.98], [2.92, 0.68, 31.85], [4.41, 2.45, 31.76], [2.95, 2.82, 30.94]], "largest_force_eV_per_A": 0.019}, "run_times": ["structure search with the learned potential PET-MAD and D3 (216 atoms): 761 s on 16 vCPUs (AMD EPYC).", "r²SCAN+rVV10 potentials and edges of a bulk crystal in our DFT code (40 atoms): 16 s on 16 vCPUs (Intel Xeon).", "HSE06 band edges of a bulk crystal in our DFT code (40 atoms): 50 s on 60 vCPUs (AMD EPYC).", "r²SCAN+rVV10 relaxation of a slab in our DFT code, 7 runs (96 to 216 atoms): 124 to 1,419 s each on 16 vCPUs (AMD EPYC, Intel Xeon).", "r²SCAN+rVV10 single point of a slab in our DFT code, 3 runs (216 atoms): 466 to 1,036 s each on 60 vCPUs (Intel Xeon).", "r²SCAN+rVV10 single point of a slab in our DFT code, 4 runs (96 to 120 atoms): 135 to 384 s each on 16 vCPUs (AMD EPYC, Intel Xeon).", "r²SCAN+rVV10 relaxation of a slab in our DFT code (216 atoms): 4,102 s on 16 vCPUs (AMD EPYC)."]}